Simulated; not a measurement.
{"property": "ideal tensile strength", "host": "KTaO3", "host_structure": "cubic perovskite", "load": "tension along [1 1 1]", "series": ["Ideal strengths of cubic perovskite KTaO3", "The ideal strength of cubic perovskite crystals in tension along [1 1 1]"], "definition": "The crystal is stretched along [1 1 1], which is z, with its atoms and the other five stresses relaxed. The x axis is along [1 -1 0]. The ideal strength is the first peak of the true stress against the engineering strain, along a path that keeps the cell's periodicity and the symmetry that the load leaves. It is an upper bound for a crystal with no defects, and real ones usually fail far below it.", "method": "r²SCAN, PBEsol and RPBE each relaxed the crystal and followed its own path, in VASP 6.6.1 (a patched build), in a cell of 5 atoms with 256 k-points and Gaussian smearing of 0.07 eV. All values are from plane waves to 600 eV and the PAW datasets K_sv_GW, Ta_sv_GW and O_GW_new. Stresses were corrected for the basis's Pulay stress. An optimiser of ours relaxed whatever the load's symmetry leaves free, until what was left should change the stress by about 1% or 0.02 GPa, though a point, even the peak, can be some 6% high where the crystal is about to give way. The highest point was then nudged, within that symmetry, and relaxed again more tightly. A fall of under 2% or 0.03 GPa isn't counted as a peak. The peak is the highest calculated point, so its strain can be off by half a step, and its stress can be about 2% low. HSE06 is a single point at r²SCAN's peak, on 54 k-points. Its stress is the slope of its energy along that path, with r²SCAN's change to the finer mesh added, so it only estimates its own peak. The runs had no spin. r²SCAN's path was tested near its highest stress, and further back if it was unstable there. The test took the phonons by finite displacements (Phonopy), at the 4 wavevectors of a supercell of 20 atoms with 27 k-points, and long waves in every direction from the elastic constants under that stress. It misses instabilities at other wavevectors, and any that has healed by that strain. Wavevectors are in the conventional cell's reciprocal vectors. A long wave's stiffness isn't given where a phonon at Γ is imaginary. Gaps are those on the k-mesh. There is no spin–orbit coupling, zero-point motion or temperature.", "known_errors": "On the cases calculated so far, the main method missed its check against published measurements, most of them taken from abstracts or at second hand: the limit in tension should be at least the strength of the best whiskers, nanowires and sheets, and was 2.4 times that at the median of 31 axes. But it was over 10% below in 5, mostly fcc metals along [1 1 0], whose measurements are themselves doubtful. Over all, the order was right in 84% of the pairs whose measurements differ by over 30%. In a sample of cases, a finer k-mesh with less smearing moved most peaks by under 1%, but several metals' by up to 7%. Where a curve pauses, the mesh can also decide whether that pause counts as the first peak, and so change the value severalfold. Single points in a second code, our DFT code, on the same structures gave most peak stresses within 2%, and all over 1 GPa within 6%. Where PBEsol's peak was estimated in the same way as HSE06's, as a test, it missed that functional's own by 1% at the median, but by over 10% in a few cases.", "doubts": ["Some of these results are doubtful; see the notes after them."], "peak_stress_GPa": {"r2SCAN": 76.9, "PBEsol": 72.6, "RPBE": 63.8, "HSE06": 84.2}, "agreement": "The methods span 20.4 GPa, or 27% of their mean size.", "strain_at_the_peak_percent": {"r2SCAN": 50.0, "PBEsol": 47.5, "RPBE": 47.5}, "how_the_path_ends": {"r2SCAN, PBEsol and RPBE": "The stress passes through a smooth peak."}, "earlier_instability": "In r²SCAN the path becomes unstable at about 0.8% strain and 2.19 GPa, which is 3% of its highest stress, by a soft phonon at Γ. Beyond that the crystal would leave this path. It may fail there, or turn into a less symmetric form that carries more, which wasn't followed.", "peak_stress_over_modulus_under_this_load_r2SCAN": 0.279, "unstrained_crystal": {"space_group": "Pm-3m (221)", "conventional_cell_to_which_the_indices_refer": {"r2SCAN": {"a_ang": 3.99}, "PBEsol": {"a_ang": 3.987}, "RPBE": {"a_ang": 4.055}}, "modulus_under_this_load_from_the_elastic_constants_r2SCAN_GPa": 276, "the_same_from_a_parabola_through_the_path's_first_three_points_r2SCAN_GPa": 276, "structure_r2SCAN": {"cell_ang": [[2.822, 1.629, 2.304], [-2.822, 1.629, 2.304], [0.0, -3.258, 2.304]], "atoms_ang": ["K 0.000 0.000 0.000", "Ta 0.000 0.000 3.456", "O 0.000 1.629 2.304", "O -1.411 -0.815 2.304", "O 1.411 -0.815 2.304"]}}, "path_r2SCAN": {"columns": ["strain_percent", "stress_GPa", "energy_meV_per_atom", "volume_change_percent", "strain_along_x_percent", "strain_along_y_percent", "the_K–O_bond_that_stretches_most_ang", "gap_eV"], "rows": ["0.0 | 0.0 | 0.0 | 0.0 | 0.0 | 0.0 | 2.822 | 2.62", "1.0 | 2.73 | 1.1 | 0.4 | -0.3 | -0.3 | 2.838 | 2.59", "2.5 | 6.73 | 6.7 | 1.1 | -0.7 | -0.7 | 2.862 | 2.54", "5.0 | 13.2 | 26.1 | 2.2 | -1.3 | -1.3 | 2.904 | 2.43", "7.5 | 19.5 | 57.5 | 3.3 | -2.0 | -2.0 | 2.947 | 2.31", "10.0 | 25.5 | 100.1 | 4.5 | -2.5 | -2.5 | 2.99 | 2.17", "12.5 | 31.2 | 153.3 | 5.6 | -3.1 | -3.1 | 3.035 | 2.02", "15.0 | 36.7 | 216.2 | 6.9 | -3.6 | -3.6 | 3.08 | 1.86", "17.5 | 42.0 | 288.5 | 8.2 | -4.0 | -4.0 | 3.126 | 1.69", "20.0 | 46.9 | 369.3 | 9.5 | -4.5 | -4.5 | 3.173 | 1.51", "22.5 | 51.6 | 458.2 | 11.0 | -4.8 | -4.8 | 3.22 | 1.34", "25.0 | 55.9 | 554.3 | 12.5 | -5.2 | -5.2 | 3.268 | 1.16", "27.5 | 59.8 | 657.3 | 14.0 | -5.4 | -5.4 | 3.317 | 0.99", "30.0 | 63.4 | 766.3 | 15.7 | -5.7 | -5.7 | 3.366 | 0.82", "32.5 | 66.6 | 880.9 | 17.4 | -5.9 | -5.9 | 3.416 | 0.66", "35.0 | 69.4 | 1000.2 | 19.2 | -6.0 | -6.0 | 3.466 | 0.5", "37.5 | 71.8 | 1123.7 | 21.1 | -6.2 | -6.2 | 3.517 | 0.36", "40.0 | 73.8 | 1250.7 | 23.0 | -6.3 | -6.3 | 3.569 | 0.22", "42.5 | 75.2 | 1380.4 | 25.0 | -6.3 | -6.3 | 3.62 | 0.08", "45.0 | 76.2 | 1512.1 | 27.0 | -6.4 | -6.4 | 3.672 | 0.0", "47.5 | 76.7 | 1644.7 | 28.8 | -6.5 | -6.5 | 3.724 | 0.0", "50.0 | 76.9 | 1777.6 | 30.7 | -6.7 | -6.7 | 3.776 | 0.0", "52.5 | 76.6 | 1910.1 | 32.6 | -6.8 | -6.8 | 3.828 | 0.0", "55.0 | 75.8 | 2041.4 | 34.4 | -6.9 | -6.9 | 3.88 | 0.0", "57.5 | 75.2 | 2170.8 | 35.8 | -7.2 | -7.2 | 3.931 | 0.0"]}, "tests_of_stability_r2SCAN": {"columns": ["strain_percent", "lowest_phonon"], "rows": ["1.0 | 0.76i THz at Γ", "2.5 | 2.35i THz at Γ", "5.0 | 3.95i THz at Γ", "10.0 | 6.40i THz at Γ", "17.5 | 10.32i THz at Γ", "27.5 | 15.35i THz at Γ", "42.5 | 22.05i THz at Γ"]}, "path_PBEsol_strain_percent_and_stress_GPa": "0.0 -0.02; 1.0 2.53; 2.5 6.25; 5.0 12.3; 7.5 18.2; 10.0 23.8; 12.5 29.2; 15.0 34.4; 17.5 39.4; 20.0 44.2; 22.5 48.7; 25.0 52.8; 27.5 56.7; 30.0 60.2; 32.5 63.3; 35.0 66.0; 37.5 68.3; 40.0 70.0; 42.5 71.3; 45.0 72.2; 47.5 72.6; 50.0 72.4; 52.5 72.6; 55.0 72.0; 57.5 71.2; 60.0 70.1", "path_RPBE_strain_percent_and_stress_GPa": "0.0 -0.01; 1.0 2.44; 2.5 6.02; 5.0 11.8; 7.5 17.3; 10.0 22.6; 12.5 27.6; 15.0 32.4; 17.5 36.9; 20.0 41.1; 22.5 45.0; 25.0 48.6; 27.5 51.8; 30.0 54.6; 32.5 57.1; 35.0 59.2; 37.5 61.0; 40.0 62.3; 42.5 63.1; 45.0 63.6; 47.5 63.8; 50.0 63.7; 52.5 63.2; 55.0 62.5", "at_the_highest_stress_r2SCAN": {"space_group": "R-3m (166)", "stresses_xx_yy_zz_yz_xz_xy_GPa_tension_positive": [-0.02, -0.02, 76.9, 0.0, 0.0, 0.0], "bonds_in_the_cell_with_their_lengths_unstrained_and_here_ang": ["6 K–O: 2.82 to 3.78", "6 Ta–O: 2.00 to 2.30", "6 K–O: 2.82 to 2.63"], "structure": {"cell_ang": [[2.634, 1.521, 3.456], [-2.634, 1.521, 3.456], [0.0, -3.041, 3.456]], "atoms_ang": ["K 0.000 0.000 0.000", "Ta 0.000 0.000 5.184", "O 0.000 1.521 3.456", "O -1.317 -0.760 3.456", "O 1.317 -0.760 3.456"]}}, "gaps_there_on_HSE06's_mesh_eV": {"HSE06": 0.21, "r2SCAN": 0.0}, "notes_on_the_results": {"doubts": ["At the highest stress, r²SCAN has a state with moments of up to 0.46 μB that is 2.2 meV an atom lower. On the same structure its stress is about 73.4 GPa, against 76.9 without spin."]}, "run_times": ["r²SCAN relaxation of the crystal, in VASP (5 atoms): 130 s on 16 vCPUs (Intel Xeon).", "r²SCAN relaxations along the path, in VASP (5 atoms): 535 s on 16 vCPUs (Intel Xeon).", "r²SCAN single point at the peak, and a trial of moments, in VASP (5 atoms): 606 s on 16 vCPUs (AMD EPYC).", "HSE06 single point at the peak, in VASP (5 atoms): 483 s on 32 vCPUs (AMD EPYC).", "r²SCAN single point at the peak, in VASP (5 atoms): 28 s on 16 vCPUs (AMD EPYC).", "r²SCAN phonons and stiffness of the unstrained crystal, in VASP (20 atoms): 231 s on 32 vCPUs (AMD EPYC).", "r²SCAN phonons and stiffness of the strained crystal, in VASP, 7 runs (20 atoms): 392 to 600 s each on 32 vCPUs (AMD EPYC, Intel Xeon).", "PBEsol relaxation of the crystal, in VASP (5 atoms): 24 s on 16 vCPUs (AMD EPYC).", "PBEsol relaxations along the path, in VASP (5 atoms): 395 s on 16 vCPUs (Intel Xeon).", "RPBE relaxation of the crystal, in VASP (5 atoms): 27 s on 16 vCPUs (Intel Xeon).", "RPBE relaxations along the path, in VASP (5 atoms): 294 s on 16 vCPUs (Intel Xeon)."]}